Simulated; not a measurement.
{"series": "Selective deposition: each precursor on a layer of SiMe(NMe₂)₃ [tris(dimethylamino)(methyl)silane] on bare Mo(110)", "what_changes": "the precursor", "about": "These values are gathered from the members' own records, and the series may have further members that aren't given here. A pair of members is compared in the methods that have both. The methods disagree on it if two put it in opposite orders, each by more than any stated margin, and it's otherwise too close to tell if one is within that margin. Signs are counted likewise. A percentage is null where the mean size is within the margin. Agreement between methods doesn't show that they're right.", "quantities": [{"quantity": "the whole precursor's adsorption energy on the layer with one molecule missing, in eV", "methods_and_checks": ["Plane-wave PAW DFT on slabs in the DFT code. Learned potentials proposed the structures, r²SCAN+rVV10 converged them, and any other method is a single point on those. Energies have no zero-point terms. Each member has the fastest of its searched reactions, by transition-state theory at 250 °C and 10 Pa, so the sort can change along the series. A product can fall back until its by-product leaves, or until a further step uses it up, which is assumed to take a second. An H atom that splits off an arriving molecule on a metal is assumed not to return. The layer is one packing in a small periodic cell, on an ideal slab, and a missing molecule repeats in every cell. A real layer has a range of gaps, and boundaries and dirt, and can spread aside to make room. A co-reactant can also change it, as by hydrolysing a silane's remaining ligands. So these numbers don't say whether a real film grows. No barrier in a layer has been checked against a measurement. Forty cases on layers were searched again, from another seed and with twice the effort. In r²SCAN+rVV10, 76 bound states moved by 0.06 eV on average (5% of the binding), and three were lower by 0.2 to 0.9 eV. 126 reactions' tops moved by 0.15 eV (13% of their mean distance from the gas's level): 12 were lower by 0.2 to 1.3 eV, and 14 higher by 0.2 to 1.0. So the fastest rate at 250 °C moved over a hundredfold on 17 of 75 faces. Both searches share their potentials and their rules for sites, and can miss the same path. These are calculated steps on ideal slabs, and no forecast of whether or where a film grows, even where the methods agree. A rule that we built on such steps called 22 of 50 published cases of selective deposition rightly (44%), where always saying “no selectivity” gets 25."], "members": [{"member": "MoCl₅ [molybdenum pentachloride]", "r²SCAN+rVV10": -7.22, "rev-vdW-DF2": -6.71, "optB88-vdW": -6.67}, {"member": "MoO₂Cl₂ [dichlorodioxomolybdenum]", "r²SCAN+rVV10": -5.32, "rev-vdW-DF2": -4.86, "optB88-vdW": -4.95}], "agreement": {"margin": 0.1, "all methods": {"on_each_member's_sign": {"agree": 2, "disagree": 0}, "on_each_pair's_order": {"agree": 1, "disagree": 0}}, "rev-vdW-DF2 against r²SCAN+rVV10": {"on_each_member's_sign": {"agree": 2, "disagree": 0}, "on_each_pair's_order": {"agree": 1, "disagree": 0}, "mean_difference": 0.485, "mean_absolute_difference_as_percent_of_the_mean_size": 7.7, "mean_absolute_difference_in_changes_between_members_as_percent_of_their_mean_size": 2.6}, "optB88-vdW against r²SCAN+rVV10": {"on_each_member's_sign": {"agree": 2, "disagree": 0}, "on_each_pair's_order": {"agree": 1, "disagree": 0}, "mean_difference": 0.46, "mean_absolute_difference_as_percent_of_the_mean_size": 7.3, "mean_absolute_difference_in_changes_between_members_as_percent_of_their_mean_size": 9.5}}}]}